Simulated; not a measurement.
{"property": "local vibrational modes of a defect", "host": "β-Ga₂O₃", "formula": "Ga2O3", "defect": "N on a site of O paired with an interstitial Ga", "symbol": "N_O–Ga_i", "charge": "+2", "space_group_of_the_host": "C2/m", "series": ["Local modes of N on a site of O paired with another defect, in β-Ga₂O₃", "Local modes of N_O–Ga_i in β-Ga₂O₃, by charge", "Local modes of N_O–Ga_i(+2) across hosts"], "method": "Every value is calculated by DFT, and not measured, in the plane-wave PAW program VASP 6.6.1, and is in the meta-GGA r²SCAN unless it's under another method's name. The cell has 80 sites, on the lattice of r²SCAN in our DFT code, with one mean-value k-point, a cutoff of 500 eV and the PAW files Ga_d_GW, N_GW_new and O_GW_new. Its charge has a uniform background, and its forces no correction for that. Each run began with a rough one in PBEsol, from neutral atoms, whose mismatch in charge can set off a BRMIX warning there. The form and spin that it starts from were the lowest at this charge in HSE06, in a search of many sites, shapes and spins in our DFT code, on an earlier build, in which this charge is stable for some Fermi levels. That leaves out states whose carrier spreads into the host's bands. Such a search misses a lower form in about 4% of cases. r²SCAN relaxed that start, and moved the light atom (N#1) by ±0.02 Å along three axes. The other force constants began as the perfect supercell's in r²SCAN, with guessed springs for new bonds. Those that a local mode needs were then calculated, by further moves along it, until at least 95% of it lay along calculated moves. That analysis is by our own code. To compare methods, the screened hybrid HSE06 and the GGAs PBEsol and RPBE were each set to relax the defect in that cell, and to move it there along the highest of those modes, up to three (only the highest of a degenerate set), allowing for a small change in their shape. All keep that one lattice. Each method's own would change its values. There is no dispersion term, spin–orbit coupling, temperature or zero-point expansion of the lattice.", "lab_check": "For modes of heavier atoms, r²SCAN passed a check against 45 measured lines in semiconductors, with none in an oxide. It found no mode for one. Its harmonic values of the rest were 2.0% off on average and 9% at worst, and its changes between defects in one host were 8% off, with the right sign in 269 of the 270 that were over 3%. HSE06 was about 2% off, and PBEsol and RPBE 3 to 4% too low. Over both H and heavier atoms, 45 isotope shifts were 4.6% off. Most of the measured lines were read in abstracts, reviews and tables, and no mode in a gap of the host's bands was among them.", "known_error": "In 95 defects in oxides, nitrides and other crystals with wide gaps, a cell of about twice this size changed local modes by 0.5% on average and 2.6% at most, but for one that relaxed otherwise. A 2×2×2 k-mesh changed those of about 120 defects by 0.2% on average and 3% at most. Harder PAW files at 950 eV changed 115 defects' modes by 0.5% on average and 7% at most. Moving every atom changed three defects' by at most 0.2%. A mode near a band's edge can count as local in one cell and not in another, and one can be missed if it's weakly localised, above all in a gap, or if it lies mostly on a displaced neighbour. Under 1,000 cm⁻¹ HSE06's values, which come from its forces, are now and then rough. ", "definitions": "A local mode here lies outside the perfect crystal's phonon bands (over 1% above their top, or in a gap and 2.5% clear of them), and has at least 30% of its kinetic energy on the light atoms and their neighbours. The defect's other atoms may have modes of their own, which are given apart, and only where they were calculated and lie over 2% above the bands. The point group is that of the atoms within about 3 Å of the defect, to 0.05 Å. Modes that it makes degenerate are given as one, at their mean, since the cell's shape and its k-points can split them, and can lower the point group too. Wavenumbers are harmonic unless they're called anharmonic, and are for each element's commonest isotope. Whether a mode shows in infrared absorption or Raman scattering isn't calculated. A light atom's force constants and own wavenumbers are with every other atom held, along its three principal axes, and aren't lines of a spectrum. Its quartiles are those of the wavenumbers among which its kinetic energy along that axis is shared once all atoms move. Inside the host's bands these are rough, since they rest mostly on the perfect crystal's force constants, and are no sharp lines. A small v is a vacancy.", "structure_in_r²SCAN": {"shape": "One Ga lies between the sites, with 1 N at 1.80 Å, 3 O at 1.85 to 1.91 Å and 1 Ga at 2.48 Å. One Ga lies between the sites, with 3 O at 1.82 to 1.97 Å and 1 N at 1.86 Å. One N lies on a 3-fold site of O, with 4 Ga at 1.80 to 1.97 Å. A 4-fold site of Ga is empty, 1.72 Å from the Ga, 1.11 Å from the Ga and 1.77 Å from the N.", "point_group": "C1, but within 0.15 Å of Cs", "atoms_Å": {"N#1": "0.000 0.000 0.000", "Ga#2": "-1.338 -0.051 1.205", "Ga#3": "1.316 -0.005 1.315", "Ga#4": "0.194 1.532 -1.224", "Ga#5": "0.192 -1.542 -1.216"}, "largest_force_left_eV/Å": 0.003}, "electrons_in_r²SCAN": {"net_spin_μB": 0, "least_gap_within_one_spin_at_the_k_point_eV": 3.89, "energies_of_other_net_spins_above_it_unrelaxed_eV": {"2 μB": 3.89}}, "top_of_the_host's_phonon_bands_in_r²SCAN": "809 cm⁻¹, from the force constants of a perfect cell of 170 sites. Those lack the long-range field of the longest longitudinal optical waves, which may lie higher, or in a gap. Without that field a gap among the optical bands can also close, and a mode in it then isn't listed.", "local_modes": [{"r²SCAN_wavenumber_cm⁻¹": 858, "degeneracy": 1, "lies": "6% above the host's phonon bands", "motion": "It mainly stretches Ga#2–N#1.", "shares_of_its_kinetic_energy": {"N#1": 0.78, "Ga#2": 0.07}, "moves_for_a_longest_of_1": {"N#1": "0.52 0.03 -0.85", "Ga#2": "-0.10 0.00 0.10"}, "changes_of_bonds_with_those_moves": {"N#1–Ga#2": 1.1, "N#1–Ga#3": 0.26, "N#1–Ga#4": -0.63, "N#1–Ga#5": -0.57}, "isotopes_in_r²SCAN": [{"change": "¹⁵N in place of ¹⁴N at N#1", "wavenumber_cm⁻¹": 837, "shift_cm⁻¹": -21.8}], "by_method_cm⁻¹": {"r²SCAN": 858, "HSE06": 852, "PBEsol": 827, "RPBE": 847}, "methods'_range_as_%_of_their_mean": 3.7}], "light_atoms_in_r²SCAN": [{"atom": "N#1", "neighbours_Å": {"Ga#2": 1.801, "Ga#3": 1.86, "Ga#4": 1.97, "Ga#5": 1.973}, "principal_axes": [{"axis": "-0.51 -0.04 0.86", "force_constant_eV/Å²": 33.1, "own_wavenumber_cm⁻¹": 802, "quartiles_cm⁻¹": [860, 860, 860]}, {"axis": "-0.86 0.00 -0.51", "force_constant_eV/Å²": 23.8, "own_wavenumber_cm⁻¹": 679, "quartiles_cm⁻¹": [660, 720, 740]}, {"axis": "-0.02 1.00 0.03", "force_constant_eV/Å²": 17.2, "own_wavenumber_cm⁻¹": 578, "quartiles_cm⁻¹": [540, 600, 630]}]}], "bonds_by_method_Å": {"mean from N#1 to Ga#2 and Ga#3": {"r²SCAN": 1.831, "HSE06": 1.829, "PBEsol": 1.832, "RPBE": 1.832}}, "host_crystal": {"primitive_cell_Å": ["0.0000 3.0398 0.0000", "-1.3888 0.0000 5.6410", "6.1283 -1.5199 0.0022"], "supercell_matrices": {"80 sites": [[-1, 1, -1], [2, 0, -1], [-3, -1, -1]]}}, "run_times": ["r²SCAN relaxation, force constants and local modes, in VASP, in the small cell (81 atoms): 4,045 s on 16 vCPUs (Intel Xeon).", "HSE06 relaxation and displacements, in VASP, in the small cell (81 atoms): 3,192 s on 32 vCPUs (AMD EPYC).", "PBEsol relaxation and displacements, in VASP, in the small cell (81 atoms): 483 s on 16 vCPUs (AMD EPYC).", "RPBE relaxation and displacements, in VASP, in the small cell (81 atoms): 436 s on 16 vCPUs (AMD EPYC).", "r²SCAN single point at another spin, in VASP, in the small cell (81 atoms): 258 s on 16 vCPUs (Intel Xeon)."]}